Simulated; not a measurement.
{"subject": "Diffusion of F along the coincidence interface of Ir(111) with O-terminated α-quartz SiO2(0001)", "series": ["Solutes and the host's own atoms diffusing along the coincidence interface of Ir(111) with O-terminated α-quartz SiO2(0001), in which the moving element changes", "Diffusion of F along interfaces of Ir (fcc), in which the liner or cap changes"], "method": "Plane-wave PAW r²SCAN, at a cutoff of 570 eV, with no spin–orbit coupling, zero-point energy, tunnelling or entropy. The periodic cell has 146 sites and one defect, 9.8 Å from its images. Its size is fixed, as are the atoms at its second interface, 12.7 Å away through the Ir and 11.2 Å on the other side. The perfect crystal's cell has 108 sites, and meshes that are about as dense. A learned potential proposed the defect's forms and the hops between them, some of several atoms at once, from 4.5 Å into the Ir, where heights are negative, to 1.0 Å beyond the interface. The guest wasn't tried on the sites of the SiO2 or inside that, where it may lie lower. An optimiser of ours then relaxed on r²SCAN's forces the forms that might be lowest, and the forms and saddles of the lowest routes, aiming at 0.03 eV/Å, on 6 k-points and with a Gaussian smearing of 0.25 eV. Those runs had no spin. It passed by those of the host's hops that the potential, corrected by the case's DFT results, put about 0.3 eV or more under their route's top. For some lesser hop it found only a path that stays under the route's top, and no saddle. Hops in which atoms pass from site to site in a ring round the cell were left out. Each relaxed hop was traced from end to end, in steps that move no atom by more than about 1 Å, so a short one may have no points but its ends and its top. No frequencies were calculated. Each energy is a single point on 31 k-points, with a search for lower electronic states, extrapolated from a smearing of 0.15 eV. There the program solves a few k-points and interpolates to the rest, and the search's trials take a coarser mesh. The other methods are such single points on r²SCAN's deciding structures, on 31 k-points, scaled to their own volume of Ir: PBEsol (510 eV, lengths × 0.9959) and RPBE (510 eV, lengths × 1.011). Lengths, charges and moments are r²SCAN's. A route is a chain of hops that carries F on without end, at least partly along the named direction, and its migration barrier is its highest point over that defect's lowest form. A guest and its vacancy or extra atom travel together, within about half the cell's width, so routes on which they part are left out. Each activation energy counts from the lowest state in its own cell, so where the interface binds the mover it can have a higher one than the crystal and still carry more. An activation energy adds the cost of forming that defect from the lowest state of F in the same cell, with the host's atoms taken from or given to the perfect crystal.", "known_errors": "In random cases without a gap, a second search, twice as hard and on another potential, changed the easiest direction's value by 0.03 eV on average (2% of the mean value), and by over 0.1 eV in 4 of 32, and the other direction's by 0.02 eV on average (1% of the mean value), and by over 0.1 eV in 3 of 32. In tests, mostly of metals' grain boundaries, a new search in a cell of about twice the area changed the easiest direction's value by 0.15 eV on average (8% of the mean value), and by over 0.1 eV in 7 of 12, and the other direction's by 0.13 eV on average (6% of the mean value), and by over 0.1 eV in 3 of 11. One ordered boundary or interface at 0 K isn't a real one, which is more disordered and has many routes.", "lab_check": "This sort missed its lab check, of activation energies along wires' interfaces. Differences between liners or caps were off by 0.39 eV, or 128% of their measured size. Real liners and caps are often amorphous, and ours are crystals.", "clean_interface": {"method": "r²SCAN", "surface_cells_of_wire_and_partner": [13, 4], "angle_between_their_shortest_lattice_vectors_deg": 13.9, "wire_strain_percent": 0, "partner_principal_strains_percent": [-0.4, -0.4], "wire_thickness_A": 12.7, "partner_thickness_A": 11.1, "wire_atoms_in_a_full_layer": 13, "wire_atoms_added_at_the_interface": 0, "wires_outer_layers": [{"atoms": 13, "spacing_from_the_partners_first_layer_A": 1.86}], "pairs_across_the_interface": {"Ir-O": {"shortest_A": 1.94, "within_2.48_A": {"pairs_per_nm2": 14.4, "mean_A": 2.1}}, "Ir-Si": {"shortest_A": 3.01, "within_3.02_A": {"pairs_per_nm2": 1.2, "mean_A": 3.01}}}, "work_of_parting_one_layer_within_the_wire_J_m2": 5.17, "partner": "Every layer of it has distorted, by 0.25 to 0.74 Å.", "found_by": "learned potentials' searches over translations and the number of the wire's atoms, with the lowest forms relaxed in r²SCAN. The orientation and termination were chosen, and the interface was kept sharp."}, "doubts": ["Some of these results are doubtful; see the notes after them."], "in_the_perfect_crystal": [{"defect": "F on a site", "searched": {"PET-MAD": {"starts": 5, "forms": 2}, "r²SCAN": {"forms": 1}}, "forms": [{"form": "A", "F": {"neighbours_A": {"Ir": [2.34, 2.34, 2.34]}, "next_atom_beyond_those_A": 2.79, "Voronoi_volume_A3": 14.2, "from_the_nearest_Ir_site_A": 0.56, "Bader_charge_e": -0.66}, "over_the_lowest_form_eV": {"r²SCAN": 0.0}}], "lowest_form_over_the_lowest_state_of_F_here_eV": {"r²SCAN": 0.0, "PBEsol": 0.0, "RPBE": 0.0}}, {"defect": "F in place of Ir, with one Ir vacancy", "searched": {"PET-MAD": {"starts": 24, "forms": 6, "paths": 113}, "r²SCAN": {"forms": 1, "paths": 1, "further_tops_looked_at": 3}}, "forms": [{"form": "A", "F": {"neighbours_A": {"Ir": [2.09, 2.09]}, "next_atom_beyond_those_A": 2.74, "Voronoi_volume_A3": 17.2, "from_the_nearest_Ir_site_A": 1.43, "Bader_charge_e": -0.64}, "emptiest_Ir_site_before_it_was_emptied": {"neighbours_A": {"Ir": [2.72, 2.72, 2.72, 2.72, 2.72, 2.72, 2.72, 2.72, 2.72, 2.72, 2.72, 2.72]}, "next_atom_beyond_those_A": 3.84, "Voronoi_volume_A3": 14.2}, "nearest_atom_to_that_site_now_A": 1.43, "F_to_that_A": 1.43, "over_the_lowest_form_eV": {"r²SCAN": 0.0}}], "lowest_form_over_the_lowest_state_of_F_here_eV": {"r²SCAN": 0.3, "PBEsol": 0.64, "RPBE": 0.31}, "main_hops": [{"hop": 1, "between_forms": ["A", "A"], "atoms_that_move_A": [["Ir", 2.79], ["F", 1.5]], "F_at_the_top": {"neighbours_A": {"Ir": [2.04]}, "next_atom_beyond_those_A": 2.57, "Voronoi_volume_A3": 13.5, "Bader_charge_e": -0.67}, "top_over_its_two_ends_eV": {"r²SCAN": [2.64, 2.64]}, "top_over_the_lowest_form_eV": {"r²SCAN": 2.64}}], "lowest_route_in_any_direction": {"hops_in_a_repeat": 4, "repeat_A": 2.72, "highest_hop": 1, "migration_barrier_eV": {"r²SCAN": 2.64, "PBEsol": 2.63, "RPBE": 2.5}}}, {"defect": "F as an interstitial", "searched": {"PET-MAD": {"starts": 23, "forms": 2, "paths": 10}, "r²SCAN": {"forms": 1, "paths": 2, "further_tops_looked_at": 2}}, "forms": [{"form": "A", "F": {"neighbours_A": {"Ir": [2.01, 2.01, 2.01, 2.01]}, "next_atom_beyond_those_A": 3.17, "Voronoi_volume_A3": 11.3, "Bader_charge_e": -0.66}, "over_the_lowest_form_eV": {"r²SCAN": 0.0}}], "lowest_form_over_the_lowest_state_of_F_here_eV": {"r²SCAN": 2.28, "PBEsol": 2.54, "RPBE": 2.42}, "main_hops": [{"hop": 1, "between_forms": ["A", "A"], "atoms_that_move_A": [["F", 1.92]], "F_at_the_top": {"neighbours_A": {"Ir": [1.98, 2.0, 2.21, 2.22, 2.44, 2.45]}, "next_atom_beyond_those_A": 2.9, "Voronoi_volume_A3": 10.4, "Bader_charge_e": -0.69}, "top_over_its_two_ends_eV": {"r²SCAN": [1.59, 1.59]}, "top_over_the_lowest_form_eV": {"r²SCAN": 1.59}}], "lowest_route_in_any_direction": {"hops_in_a_repeat": 2, "repeat_A": 2.72, "highest_hop": 1, "migration_barrier_eV": {"r²SCAN": 1.59, "PBEsol": 1.3, "RPBE": 1.27}}}], "at_the_interface": [{"defect": "F on a site", "searched": {"PET-MAD": {"starts": 42, "forms": 25}, "r²SCAN": {"forms": 3}}, "forms": [{"form": "A", "F": {"height_A": 0.03, "neighbours_A": {"Ir": [2.02, 2.18], "O": [2.43, 2.6, 2.62, 2.67], "Si": [2.52]}, "next_atom_beyond_those_A": 3.03, "Voronoi_volume_A3": 14.3, "from_the_nearest_Ir_site_A": 1.62, "Bader_charge_e": -0.64}, "over_the_lowest_form_eV": {"r²SCAN": 0.0}}], "lowest_form_over_the_lowest_state_of_F_here_eV": {"r²SCAN": 0.39, "PBEsol": 0.55, "RPBE": 0.47}}, {"defect": "F in place of Ir, with one Ir vacancy", "searched": {"PET-MAD": {"starts": 292, "forms": 247, "paths": 221}, "r²SCAN": {"forms": 19, "paths": 9, "further_tops_looked_at": 1}}, "forms": [{"form": "A", "F": {"height_A": -0.37, "neighbours_A": {"Ir": [2.02]}, "next_atom_beyond_those_A": 2.54, "Voronoi_volume_A3": 18.5, "from_the_nearest_Ir_site_A": 1.4, "Bader_charge_e": -0.65}, "emptiest_Ir_site_before_it_was_emptied": {"height_A": -1.0, "neighbours_A": {"O": [2.06]}, "next_atom_beyond_those_A": 2.62, "Voronoi_volume_A3": 13.9}, "nearest_atom_to_that_site_now_A": 1.63, "F_to_that_A": 1.63, "over_the_lowest_form_eV": {"r²SCAN": 0.0}}, {"form": "B", "F": {"height_A": -0.49, "neighbours_A": {"Ir": [2.01]}, "next_atom_beyond_those_A": 2.55, "Voronoi_volume_A3": 19.7, "from_the_nearest_Ir_site_A": 1.41, "Bader_charge_e": -0.63}, "emptiest_Ir_site_before_it_was_emptied": {"height_A": -0.98, "neighbours_A": {"Ir": [2.61, 2.65, 2.67, 2.69, 2.69, 2.69, 2.71, 2.71, 2.78]}, "next_atom_beyond_those_A": 3.09, "Voronoi_volume_A3": 16.2}, "nearest_atom_to_that_site_now_A": 1.62, "F_to_that_A": 1.62, "over_the_lowest_form_eV": {"r²SCAN": 1.14}}, {"form": "C", "F": {"height_A": -0.17, "neighbours_A": {"Ir": [2.05, 2.1]}, "next_atom_beyond_those_A": 2.51, "Voronoi_volume_A3": 15.2, "from_the_nearest_Ir_site_A": 1.41, "Bader_charge_e": -0.61}, "emptiest_Ir_site_before_it_was_emptied": {"height_A": -0.98, "neighbours_A": {"Ir": [2.61, 2.65, 2.67, 2.69, 2.69, 2.69, 2.71, 2.71, 2.78]}, "next_atom_beyond_those_A": 3.09, "Voronoi_volume_A3": 16.2}, "nearest_atom_to_that_site_now_A": 2.57, "F_to_that_A": 3.85, "host_atoms_well_off_their_sites": 1, "over_the_lowest_form_eV": {"r²SCAN": 1.28}}, {"form": "D", "F": {"height_A": -0.21, "neighbours_A": {"Ir": [2.06, 2.12]}, "next_atom_beyond_those_A": 2.48, "Voronoi_volume_A3": 17.0, "from_the_nearest_Ir_site_A": 1.4, "Bader_charge_e": -0.61}, "emptiest_Ir_site_before_it_was_emptied": {"height_A": -1.0, "neighbours_A": {"O": [2.06]}, "next_atom_beyond_those_A": 2.62, "Voronoi_volume_A3": 13.9}, "nearest_atom_to_that_site_now_A": 1.92, "F_to_that_A": 3.74, "host_atoms_well_off_their_sites": 4, "over_the_lowest_form_eV": {"r²SCAN": 1.29}}, {"form": "E", "F": {"height_A": -0.4, "neighbours_A": {"Ir": [2.11, 2.13]}, "next_atom_beyond_those_A": 2.46, "Voronoi_volume_A3": 16.6, "from_the_nearest_Ir_site_A": 1.1, "Bader_charge_e": -0.62}, "emptiest_Ir_site_before_it_was_emptied": {"height_A": -0.95, "neighbours_A": {"O": [2.15]}, "next_atom_beyond_those_A": 2.64, "Voronoi_volume_A3": 14.3}, "nearest_atom_to_that_site_now_A": 1.97, "F_to_that_A": 3.56, "host_atoms_well_off_their_sites": 1, "over_the_lowest_form_eV": {"r²SCAN": 1.43}}], "lowest_form_over_the_lowest_state_of_F_here_eV": {"r²SCAN": 0.17, "PBEsol": 0.36, "RPBE": 0.0}, "main_hops": [{"hop": 1, "between_forms": ["C", "B"], "atoms_that_move_A": [["F", 2.28], ["O", 0.9]], "F_at_the_top": {"height_A": -0.45, "neighbours_A": {"Ir": [2.2, 2.21]}, "next_atom_beyond_those_A": 2.54, "Voronoi_volume_A3": 16.5, "Bader_charge_e": -0.62}, "top": "A saddle that converged only to 0.14 eV/Å.", "top_over_its_two_ends_eV": {"r²SCAN": [0.45, 0.59]}, "top_over_the_lowest_form_eV": {"r²SCAN": 1.73}}, {"hop": 2, "between_forms": ["C", "one that isn't listed"], "atoms_that_move_A": [["Ir", 2.75]], "Ir_at_the_top": {"height_A": -0.86, "neighbours_A": {"O": [2.29], "Ir": [2.45, 2.63, 2.82]}, "next_atom_beyond_those_A": 3.08, "Voronoi_volume_A3": 19.0, "Bader_charge_e": 0.32}, "top_over_the_lowest_form_eV": {"r²SCAN": 3.14}}, {"hop": 3, "between_forms": ["D", "E"], "atoms_that_move_A": [["Ir", 2.82], ["O", 0.96]], "Ir_at_the_top": {"height_A": -1.06, "neighbours_A": {"O": [2.12, 2.15]}, "next_atom_beyond_those_A": 2.41, "Voronoi_volume_A3": 16.1, "Bader_charge_e": 0.47}, "top_over_its_two_ends_eV": {"r²SCAN": [1.87, 1.73]}, "top_over_the_lowest_form_eV": {"r²SCAN": 3.16}}], "lowest_route_along_[-101]": {"highest_hop": 3, "migration_barrier_eV": {"r²SCAN": 3.16, "PBEsol": 3.31, "RPBE": 3.13}}, "lowest_route_along_[1-21]": {"highest_hop": 3, "migration_barrier_eV": {"r²SCAN": 3.16, "PBEsol": 3.31, "RPBE": 3.13}}}, {"defect": "F as an interstitial", "searched": {"PET-MAD": {"starts": 223, "forms": 61, "paths": 369}, "r²SCAN": {"forms": 12, "paths": 3, "further_tops_looked_at": 11}}, "forms": [{"form": "A", "F": {"height_A": 0.9, "neighbours_A": {"Ir": [1.9]}, "next_atom_beyond_those_A": 2.47, "Voronoi_volume_A3": 13.7, "Bader_charge_e": -0.59}, "atoms_between_sites": ["F", "O", "O", "O", "O", "O", "O"], "host_atoms_well_off_their_sites": 6, "over_the_lowest_form_eV": {"r²SCAN": 0.0}}, {"form": "B", "F": {"height_A": 0.91, "neighbours_A": {"Ir": [1.92]}, "next_atom_beyond_those_A": 2.49, "Voronoi_volume_A3": 14.4, "Bader_charge_e": -0.6}, "atoms_between_sites": ["F", "O"], "host_atoms_well_off_their_sites": 1, "over_the_lowest_form_eV": {"r²SCAN": 0.06}}, {"form": "C", "F": {"height_A": 0.88, "neighbours_A": {"Ir": [1.91]}, "next_atom_beyond_those_A": 2.41, "Voronoi_volume_A3": 14.6, "Bader_charge_e": -0.61}, "atoms_between_sites": ["F", "O", "O"], "host_atoms_well_off_their_sites": 2, "over_the_lowest_form_eV": {"r²SCAN": 0.55}}, {"form": "D", "F": {"height_A": 0.89, "neighbours_A": {"Ir": [1.92]}, "next_atom_beyond_those_A": 2.31, "Voronoi_volume_A3": 13.9, "Bader_charge_e": -0.6}, "atoms_between_sites": ["F", "O"], "host_atoms_well_off_their_sites": 1, "over_the_lowest_form_eV": {"r²SCAN": 0.68}}], "lowest_form_over_the_lowest_state_of_F_here_eV": {"r²SCAN": 0.0, "PBEsol": 0.0, "RPBE": 0.08}, "main_hops": [{"hop": 1, "between_forms": ["D", "B"], "atoms_that_move_A": [["F", 2.65], ["O", 1.03]], "F_at_the_top": {"height_A": 0.67, "neighbours_A": {"Ir": [2.01, 2.39], "O": [2.35, 2.49, 2.5], "Si": [2.4]}, "next_atom_beyond_those_A": 2.74, "Voronoi_volume_A3": 14.1, "Bader_charge_e": -0.62}, "top_over_its_two_ends_eV": {"r²SCAN": [0.35, 0.97]}, "top_over_the_lowest_form_eV": {"r²SCAN": 1.03}}, {"hop": 2, "between_forms": ["C", "B"], "atoms_that_move_A": [["F", 4.45], ["O", 0.91], ["O", 0.83]], "F_at_the_top": {"height_A": 1.07, "neighbours_A": {"Ir": [1.99], "O": [2.38, 2.57, 2.6, 2.63], "Si": [2.57]}, "next_atom_beyond_those_A": 2.79, "Voronoi_volume_A3": 15.9, "Bader_charge_e": -0.63}, "top_over_its_two_ends_eV": {"r²SCAN": [0.67, 1.16]}, "top_over_the_lowest_form_eV": {"r²SCAN": 1.22}}, {"hop": 3, "between_forms": ["C", "D"], "atoms_that_move_A": [["F", 3.0], ["O", 1.06], ["O", 0.98], ["O", 0.97]], "F_at_the_top": {"height_A": 0.7, "neighbours_A": {"Ir": [2.01, 2.34], "O": [2.41, 2.41, 2.46], "Si": [2.58]}, "next_atom_beyond_those_A": 2.81, "Voronoi_volume_A3": 14.0, "Bader_charge_e": -0.61}, "top_over_its_two_ends_eV": {"r²SCAN": [0.74, 0.61]}, "top_over_the_lowest_form_eV": {"r²SCAN": 1.29}}], "lowest_route_along_[-101]": {"hops_in_a_repeat": 3, "repeat_A": {"[-101]": 6.8, "[1-21]": 7.06}, "highest_hop": 3, "migration_barrier_eV": {"r²SCAN": 1.29, "PBEsol": 1.35, "RPBE": 1.28}}, "lowest_route_along_[1-21]": {"hops_in_a_repeat": 3, "repeat_A": {"[-101]": 6.8, "[1-21]": 7.06}, "highest_hop": 3, "migration_barrier_eV": {"r²SCAN": 1.29, "PBEsol": 1.35, "RPBE": 1.28}}}], "result": {"in the perfect crystal": {"carried_in_r²SCAN_by": "F in place of Ir, with one Ir vacancy", "activation_energy_eV": {"r²SCAN": 2.94, "PBEsol": 3.27, "RPBE": 2.81}}, "along [-101]": {"carried_in_r²SCAN_by": "F as an interstitial", "activation_energy_eV": {"r²SCAN": 1.29, "PBEsol": 1.35, "RPBE": 1.35}}, "along [1-21]": {"carried_in_r²SCAN_by": "F as an interstitial", "activation_energy_eV": {"r²SCAN": 1.29, "PBEsol": 1.35, "RPBE": 1.35}}, "segregation_energy_eV_negative_if_bound": {"r²SCAN": -4.0, "PBEsol": -4.17, "RPBE": -3.95}, "easiest_top_over_the_lowest_state_in_the_perfect_crystal_eV": {"r²SCAN": -2.71, "PBEsol": -2.81, "RPBE": -2.6}, "easiest_direction_less_the_perfect_crystal_eV": {"r²SCAN": -1.65, "PBEsol": -1.92, "RPBE": -1.45}, "agreement": "The methods agree on the sign. In r²SCAN, PBEsol and RPBE the activation energy is lower along the interface. They span 0.47 eV, or 24% of the largest.", "with_the_segregation_energy_counted": {"about": "That difference plus the segregation energy is the change in the activation energy of the flux of F, while it's dilute and in equilibrium with the perfect crystal. A strongly bound one soon fills its sites, and then gains less.", "easiest_direction_less_the_perfect_crystal_eV": {"r²SCAN": -5.65, "PBEsol": -6.08, "RPBE": -5.41}, "agreement": "The methods agree on the sign. In r²SCAN, PBEsol and RPBE that flux has a lower activation energy along the interface. They span 0.67 eV, or 11% of the largest."}, "log10_rates": {"about": "The common logarithm of (kT/h) exp(−E/kT), per second, with that activation energy as E. The prefactor is assumed, and entropies and correlation are left out, so it may be off by a few powers of ten.", "at_100_C": {"easiest direction": {"r²SCAN": -4.5, "PBEsol": -5.3, "RPBE": -5.3, "spread": 0.8}, "perfect crystal": {"r²SCAN": -26.8, "PBEsol": -31.3, "RPBE": -25.1, "spread": 6.2}}, "at_400_C": {"easiest direction": {"r²SCAN": 3.5, "PBEsol": 3.0, "RPBE": 3.0, "spread": 0.5}, "perfect crystal": {"r²SCAN": -8.9, "PBEsol": -11.3, "RPBE": -7.9, "spread": 3.4}}}}, "structures": {"of": "F as an interstitial, at the interface, relaxed in r²SCAN", "cell_A": [[9.5154, 2.3545, 0.0], [-6.7967, 7.0634, 0.0], [0.8996, 0.0481, 23.8872]], "interface_at_z_A": 11.94, "symbols": "Ir Ir Ir Ir Ir Ir Ir Ir Ir Ir Ir Ir Ir Si Si Si Si O O O O O O O O Ir Ir Ir Ir Ir Ir Ir Ir Ir Ir Ir Ir Ir Ir Ir Ir Ir Ir Ir Ir Ir Ir Ir Ir Ir Ir Ir Ir Ir Ir Ir Ir Ir Ir Ir Ir Ir Ir Ir Ir Ir Ir Ir Ir Ir Ir Ir Ir Ir Ir Ir Ir Ir Ir Ir Ir Ir Ir Ir Ir Ir Ir Ir Ir Ir O O O O O O O O Si Si Si Si O O O O O O O O Si Si Si Si O O O O O O O O Si Si Si Si O O O O O O O O Si Si Si Si O O O O O O O O F", "lowest_form_A": [[-5.23, 6.78, 23.82], [-0.68, 2.0, 0.01], [-2.09, 4.31, 0.05], [-2.53, 6.75, 23.87], [1.99, 2.03, 0.01], [0.62, 4.4, 0.06], [-0.79, 6.67, 0.04], [4.71, 2.02, 0.02], [4.2, 4.46, 23.78], [2.86, 6.81, 23.87], [7.37, 2.01, 0.01], [6.94, 4.45, 23.86], [4.71, 6.74, 0.04], [6.92, 3.02, 21.11], [3.66, 5.94, 20.97], [1.98, 1.24, 21.06], [-1.11, 5.53, 21.12], [6.95, 1.86, 22.28], [3.87, 4.54, 21.79], [-5.1, 6.9, 21.82], [-1.07, 4.18, 21.99], [-1.36, 6.79, 22.16], [1.69, 2.42, 22.22], [2.85, 6.95, 21.95], [6.92, 4.42, 21.89], [-4.83, 5.97, 2.14], [0.61, 1.23, 2.19], [-0.75, 3.59, 2.2], [-2.12, 5.93, 2.21], [3.32, 1.25, 2.14], [1.99, 3.61, 2.18], [0.61, 5.97, 2.13], [-0.76, 8.31, 2.22], [4.67, 3.62, 2.11], [3.31, 5.96, 2.15], [1.98, 8.32, 2.12], [7.41, 3.61, 2.12], [6.03, 5.94, 2.17], [-3.49, 5.17, 4.39], [-4.86, 7.51, 4.37], [0.59, 2.81, 4.4], [-0.78, 5.16, 4.39], [-2.13, 7.52, 4.41], [3.3, 2.8, 4.37], [1.94, 5.16, 4.38], [0.58, 7.51, 4.37], [6.02, 2.8, 4.39], [4.66, 5.16, 4.38], [3.3, 7.51, 4.39], [8.74, 2.81, 4.36], [-2.14, 2.81, 4.36], [-2.16, 4.37, 6.62], [-3.52, 6.74, 6.61], [1.93, 2.03, 6.62], [0.56, 4.39, 6.62], [-0.79, 6.74, 6.61], [4.64, 2.04, 6.61], [3.29, 4.38, 6.61], [1.93, 6.73, 6.61], [7.36, 2.03, 6.61], [5.99, 4.38, 6.58], [4.65, 6.74, 6.6], [-6.23, 6.74, 6.58], [-0.8, 2.02, 6.62], [-0.82, 3.59, 8.87], [-2.17, 5.96, 8.85], [3.26, 1.24, 8.88], [1.89, 3.59, 8.88], [0.53, 5.95, 8.86], [-0.82, 8.29, 8.86], [4.61, 3.58, 8.8], [3.23, 5.94, 8.83], [1.87, 8.3, 8.79], [7.35, 3.61, 8.83], [5.99, 5.96, 8.81], [-4.89, 5.96, 8.78], [0.55, 1.26, 8.78], [0.49, 2.79, 11.04], [-0.85, 5.17, 10.95], [-2.17, 7.56, 11.04], [3.29, 2.82, 11.03], [1.92, 5.16, 11.0], [0.55, 7.53, 11.06], [6.0, 2.84, 10.96], [4.61, 5.16, 10.94], [3.25, 7.5, 10.92], [8.67, 2.8, 10.94], [-2.25, 2.83, 11.07], [-3.59, 5.2, 10.94], [1.84, 0.47, 10.96], [-2.12, 7.68, 12.99], [1.88, 5.08, 12.91], [0.38, 0.02, 12.56], [6.92, 5.36, 13.03], [0.64, 7.43, 13.02], [3.47, 2.92, 12.98], [5.54, 7.63, 12.84], [0.25, 2.61, 12.98], [1.23, 6.19, 13.91], [4.5, 2.0, 13.84], [6.17, 6.55, 13.88], [0.18, 1.18, 13.75], [5.89, 2.81, 14.13], [2.48, 6.77, 14.77], [1.49, 1.04, 14.64], [-2.43, 5.04, 14.89], [0.28, 5.48, 15.0], [3.93, 1.67, 15.31], [4.96, 5.92, 14.75], [8.41, 3.17, 14.63], [6.97, 2.96, 15.34], [3.65, 6.13, 15.67], [2.46, 1.33, 15.87], [-1.1, 5.2, 15.77], [6.88, 1.63, 16.27], [3.26, 4.72, 16.34], [-4.29, 7.05, 16.73], [-1.01, 3.81, 16.59], [-1.29, 6.44, 16.77], [1.9, 2.53, 16.79], [3.86, 7.17, 16.87], [6.72, 4.23, 16.34], [-0.54, 7.71, 17.4], [2.51, 3.85, 17.48], [4.19, 8.55, 17.61], [7.44, 5.25, 17.37], [-1.7, 8.4, 18.29], [1.27, 4.66, 18.13], [2.83, 9.35, 17.96], [6.32, 6.12, 18.17], [0.71, 7.23, 18.32], [3.55, 3.41, 18.65], [-4.55, 5.91, 18.98], [-1.23, 2.12, 18.49], [1.25, 5.94, 19.12], [4.4, 2.27, 19.4], [-3.55, 4.74, 19.42], [9.16, 3.31, 19.13], [5.6, 2.94, 20.22], [2.8, 6.05, 19.61], [0.95, 1.55, 19.86], [-2.22, 5.45, 19.97], [0.33, 5.73, 20.43], [3.46, 1.44, 20.44], [5.2, 6.34, 20.62], [8.22, 2.62, 20.25], [-0.88, 5.17, 12.85]], "top_of_the_easiest_route_A": [[-5.23, 6.78, 23.82], [-0.68, 2.0, 0.01], [-2.09, 4.31, 0.05], [-2.53, 6.75, 23.87], [1.99, 2.03, 0.01], [0.62, 4.4, 0.06], [-0.79, 6.67, 0.04], [4.71, 2.02, 0.02], [4.2, 4.46, 23.78], [2.86, 6.81, 23.87], [7.37, 2.01, 0.01], [6.94, 4.45, 23.86], [4.71, 6.74, 0.04], [6.92, 3.02, 21.11], [3.66, 5.94, 20.97], [1.98, 1.24, 21.06], [-1.11, 5.53, 21.12], [6.95, 1.86, 22.28], [3.87, 4.54, 21.79], [-5.1, 6.9, 21.82], [-1.07, 4.18, 21.99], [-1.36, 6.79, 22.16], [1.69, 2.42, 22.22], [2.85, 6.95, 21.95], [6.92, 4.42, 21.89], [-4.81, 5.97, 2.13], [0.64, 1.23, 2.2], [-0.73, 3.59, 2.2], [-2.1, 5.93, 2.21], [3.34, 1.25, 2.13], [2.01, 3.61, 2.18], [0.63, 5.97, 2.13], [-0.73, 8.3, 2.23], [4.69, 3.61, 2.12], [3.34, 5.96, 2.15], [2.0, 8.32, 2.12], [7.43, 3.61, 2.12], [6.05, 5.94, 2.17], [-3.45, 5.17, 4.38], [-4.81, 7.51, 4.37], [0.64, 2.8, 4.39], [-0.73, 5.16, 4.38], [-2.08, 7.52, 4.4], [3.35, 2.8, 4.37], [1.99, 5.16, 4.39], [0.64, 7.52, 4.38], [6.07, 2.8, 4.39], [4.71, 5.15, 4.39], [3.36, 7.5, 4.4], [8.79, 2.8, 4.37], [-2.09, 2.8, 4.36], [-2.08, 4.37, 6.61], [-3.45, 6.73, 6.59], [2.0, 2.02, 6.61], [0.64, 4.38, 6.6], [-0.71, 6.74, 6.6], [4.71, 2.02, 6.61], [3.36, 4.37, 6.62], [2.0, 6.73, 6.61], [7.44, 2.03, 6.62], [6.07, 4.38, 6.59], [4.72, 6.73, 6.6], [-6.16, 6.73, 6.6], [-0.72, 2.01, 6.62], [-0.74, 3.59, 8.78], [-2.05, 5.94, 8.86], [3.39, 1.24, 8.83], [2.02, 3.6, 8.85], [0.66, 5.94, 8.84], [-0.7, 8.27, 8.85], [4.73, 3.58, 8.81], [3.38, 5.92, 8.85], [2.0, 8.27, 8.85], [7.45, 3.6, 8.83], [6.11, 5.94, 8.82], [-4.78, 5.95, 8.75], [0.64, 1.26, 8.83], [0.58, 2.8, 10.95], [-0.75, 5.12, 10.95], [-2.05, 7.53, 11.03], [3.38, 2.81, 11.0], [2.1, 5.18, 11.01], [0.66, 7.48, 11.04], [6.12, 2.78, 10.95], [4.8, 5.15, 10.96], [3.44, 7.52, 10.96], [8.83, 2.75, 10.96], [-2.06, 2.64, 11.48], [-3.45, 5.24, 10.96], [2.01, 0.48, 10.92], [-2.09, 7.61, 12.99], [2.15, 5.24, 12.95], [-0.14, 0.05, 12.82], [5.77, 5.26, 12.77], [0.61, 7.36, 12.99], [3.44, 2.86, 12.94], [4.92, 7.69, 12.74], [-1.37, 2.34, 13.3], [1.17, 6.14, 13.91], [4.37, 1.89, 13.85], [5.59, 6.6, 13.78], [-0.47, 1.16, 13.95], [5.68, 2.72, 14.35], [2.15, 6.71, 15.06], [0.96, 1.67, 14.52], [-2.6, 4.92, 14.38], [0.01, 5.39, 14.77], [3.54, 1.44, 15.15], [4.68, 6.04, 14.96], [8.23, 2.84, 15.16], [6.69, 2.74, 15.62], [3.35, 6.02, 15.88], [2.02, 1.26, 15.66], [-1.38, 5.03, 15.47], [6.5, 1.36, 16.39], [3.01, 4.52, 16.37], [-4.98, 6.8, 16.15], [-1.35, 3.6, 16.24], [-1.62, 6.16, 16.62], [1.8, 2.22, 16.94], [3.6, 6.93, 17.17], [6.42, 4.0, 16.62], [-0.78, 7.3, 17.42], [2.45, 3.56, 17.56], [4.01, 8.45, 17.51], [7.32, 5.14, 17.35], [-1.77, 7.95, 18.51], [1.25, 4.28, 18.37], [2.73, 9.25, 18.07], [6.33, 6.1, 18.18], [0.57, 6.76, 18.12], [3.67, 3.16, 18.54], [-4.37, 6.04, 18.66], [-1.14, 2.17, 18.39], [1.23, 5.69, 19.14], [4.44, 2.07, 19.43], [-3.55, 4.82, 19.33], [9.18, 3.35, 19.12], [5.66, 2.84, 20.15], [2.76, 5.92, 19.62], [1.0, 1.55, 19.82], [-2.21, 5.45, 19.96], [0.34, 5.72, 20.48], [3.49, 1.41, 20.55], [5.12, 6.49, 20.52], [8.25, 2.72, 20.28], [-0.09, 4.27, 12.64]]}, "notes_on_the_results": {"doubts": ["For F as an interstitial, at the interface: in its lowest form the two sides have sheared by 0.4 Å, which one defect couldn't do to a wide interface, so its energy depends on the cell's coverage.", "For F as an interstitial, at the interface: the host can rebuild around it into a structure that is 0.57 eV lower in r²SCAN, at the relaxations' settings. That was set aside, so its forms here are only metastable, and a route through rebuilt ones might have a lower top.", "For F as an interstitial, at the interface: its lowest form also has O of the clean cell over 0.7 Å from any site, as when the guest pushes an atom aside or takes its place, or the other material flexes. Its routes don't pass that form, so its barriers assume equilibrium between the forms, and leaving it may take more.", "For F as an interstitial, at the interface: it probably lies lower just beyond the searched zone, so it may not stay at the interface."]}, "run_times": ["search for forms and paths on the learned potential PET-MAD, 27 runs (107 to 147 atoms): 2 to 4,113 s each on 8 vCPUs (AMD EPYC, Intel Xeon).", "search for forms and paths on the learned potential PET-MAD, 2 runs (145 to 147 atoms): 7,066 to 11,079 s each on 16 vCPUs (AMD EPYC).", "r²SCAN relaxations of forms, paths and saddles in the DFT code, 61 runs (145 to 147 atoms): 138 to 7,529 s each on 16 vCPUs (AMD EPYC, AMD EPYC 9755, Intel Xeon, Intel Xeon 6975P-C, Intel Xeon Platinum 8375C).", "r²SCAN single point, with a search for lower electronic states, in the DFT code, 20 runs (107 to 147 atoms): 45 to 62 s each on one H100.", "PBEsol stresses of the perfect crystal, for its lattice, in the DFT code (1 atoms): 5 s on 16 vCPUs (AMD EPYC).", "PBEsol single point, with a search for lower electronic states, in the DFT code, 11 runs (107 to 147 atoms): 23 to 34 s each on one H100.", "RPBE stresses of the perfect crystal, for its lattice, in the DFT code (1 atoms): 5 s on 16 vCPUs (AMD EPYC).", "RPBE single point, with a search for lower electronic states, in the DFT code, 11 runs (107 to 147 atoms): 25 to 37 s each on one H100.", "r²SCAN single point, with a search for lower electronic states, in the DFT code, 2 runs (108 to 146 atoms): 48 to 49 s each on one H200.", "PBEsol single point, with a search for lower electronic states, in the DFT code, 2 runs (108 to 146 atoms): 22 s each on one H200.", "RPBE single point, with a search for lower electronic states, in the DFT code, 2 runs (108 to 146 atoms): 22 to 29 s each on one H200.", "r²SCAN relaxations of forms, paths and saddles in the DFT code, 9 runs (107 to 109 atoms): 158 to 3,020 s each on 8 vCPUs (AMD EPYC 9755, Intel Xeon).", "r²SCAN single point, with a search for lower electronic states, in the DFT code (108 atoms): 1,274 s on 16 vCPUs (Intel Xeon).", "PBEsol single point, with a search for lower electronic states, in the DFT code (108 atoms): 143 s on 16 vCPUs (Intel Xeon).", "RPBE single point, with a search for lower electronic states, in the DFT code (108 atoms): 128 s on 16 vCPUs (AMD EPYC)."]}